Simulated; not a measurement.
{"formula": "Ca4Cu5Ge3", "space_group": "Cm", "property": "plasma frequency and Fermi velocity", "method": {"name": "r²SCAN", "program": "The DFT code and BoltzTraP2 26.3.1", "known_error": "In our tests on 28 metals, its plasma frequencies missed the measured ones by 13% in the median and were mostly too high, most of all in the magnets Fe and FeSn, at 1.7 and 2.6 times the measured."}, "notes": ["BoltzTraP2 interpolated the bands from 282 irreducible k-points. The sums over the Fermi surface are at 300 K, without spin–orbit coupling. The plasma frequency is Drude's, unscreened. All electrons are taken to have one mean free path λ, which isn't calculated. Correlations that make electrons heavier are left out."], "values": {"plasma_frequency_eV": 2.5, "rms_fermi_velocity_1e5_m_per_s": 4.19, "resistivity_times_mean_free_path_1e-16_ohm_m2": 39.3, "lowest_plasma_frequency_eV": 1.62, "highest_plasma_frequency_eV": 3.31, "resistivity_times_mean_free_path_along_best_axis_1e-16_ohm_m2": 23.6, "resistivity_times_mean_free_path_along_worst_axis_1e-16_ohm_m2": 85.0}, "structure": {"cell": {"a": 10.275, "b": 4.341, "c": 10.146, "beta": 92.51}, "sites": [["Ca", "2a", 0, 0, 0], ["Ca", "2a", 0.202, 0, 0.2873], ["Ca", "2a", 0.497, 0, 0.4903], ["Ca", "2a", 0.7007, 0, 0.7917], ["Cu", "2a", 0.2033, 0, 0.5831], ["Cu", "2a", 0.4083, 0, 0.7901], ["Cu", "2a", 0.4837, 0, 0.1883], ["Cu", "2a", 0.7178, 0, 0.0884], ["Cu", "2a", 0.9058, 0, 0.283], ["Ge", "2a", 0.2956, 0, 0.0055], ["Ge", "2a", 0.7949, 0, 0.5058], ["Ge", "2a", 0.9858, 0, 0.6965]], "relaxed_in": "r²SCAN", "starting_structure": "a guess, made by putting other elements into another crystal's structure, and relaxing or resizing it with learned potentials"}, "ground_state": {"method": "r²SCAN", "program": "dft", "energy_above_hull_meV_per_atom": 46, "magnetic_order": "none"}, "notes_on_the_results": {"notes": ["The plasma frequency is 3.31 eV along b, 2.27 at 22° from [10−1] and 1.62 at 22° from the normal to the ab plane, with a root mean square of 2.50. On their own k-mesh, these sums have 0.26 states per eV and atom at the Fermi level.", "The resistivity times λ is 23.6 × 10⁻¹⁶ Ω m² along b, 45.0 at 15° from a and 85.0 at 15° from the normal to the ab plane, with a harmonic mean of 39.3."]}, "run_times": {"this_property": ["r²SCAN single point with band energies, 3 runs (12 atoms, 192 k-points): from 26 s (bands at 112 k-points) to 37 s (bands at 282 k-points) on 16 vCPUs, summing to 98 s.", "BoltzTraP2, band interpolation and Boltzmann transport, 2 runs (12 atoms, 5 bands): 4 s (112 irreducible k-points) and 4 s (282 irreducible k-points) on 4 vCPUs (Intel Xeon).", "Together these used 27 vCPU-minutes."]}}